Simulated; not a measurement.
{"formula": "CaP15", "space_group": "P-1", "property": "Bader charges", "method": {"name": "r²SCAN+rVV10, with Bader's analysis of the density", "program": "our DFT code", "known_error": "In our tests on over 100 crystals, our DFT code's and VASP's mean charges of an element differed by 0.01 e in the median, and by about 0.3 e at most, in perchlorates, where our DFT code's match a calculation with all the electrons."}, "notes": ["Sites are numbered by element in the order of the structure's list, and are given only where an element's atoms differ by 0.05 e or more.", "A Bader charge is not an oxidation state: in a salt it's usually smaller, and in an alloy it also counts how the atoms share the space.", "Our own script averages the atoms' charges, and gives any maximum of the density on a bond between two like atoms of a non-metal or metalloid to those atoms.", "Electrons between the atoms, as in an electride, count as an atom's unless the density has a maximum there."], "values": {"mean_charges_e": {"Ca": 1.49, "P": -0.1}, "charges_of_unlike_sites_e": {"P1": 0.02, "P2": -0.02, "P3": -0.2, "P4": -0.02, "P5": -0.5, "P6": 0.0, "P7": -0.21, "P8": -0.2, "P9": -0.02, "P10": 0.01, "P11": 0.01, "P12": 0.0, "P13": -0.17, "P14": -0.03, "P15": -0.19}, "mean_basin_volumes_Å3": {"Ca": 14.6, "P": 20.9}}, "structure": {"cell": {"a": 6.789, "b": 9.123, "c": 11.32, "alpha": 93.41, "beta": 101.02, "gamma": 106.61}, "sites": [["Ca", "2i", 0.1983, 0.2183, 0.4878], ["P", "2i", 0.027, 0.8954, 0.1589], ["P", "2i", 0.0038, 0.3452, 0.9064], ["P", "2i", 0.0544, 0.4482, 0.3406], ["P", "2i", 0.0801, 0.7561, 0.7945], ["P", "2i", 0.1246, 0.9094, 0.3555], ["P", "2i", 0.2429, 0.5918, 0.2295], ["P", "2i", 0.2538, 0.4815, 0.6654], ["P", "2i", 0.2584, 0.8595, 0.6633], ["P", "2i", 0.3177, 0.9854, 0.0913], ["P", "2i", 0.3089, 0.4556, 0.8646], ["P", "2i", 0.3375, 0.6906, 0.9369], ["P", "2i", 0.3761, 0.2333, 0.1337], ["P", "2i", 0.3808, 0.8082, 0.3568], ["P", "2i", 0.4379, 0.0797, 0.7733], ["P", "2i", 0.4815, 0.705, 0.6658]], "relaxed_in": "r²SCAN+rVV10", "starting_structure": "a guess, made by putting other elements into another crystal's structure, and relaxing or resizing it with learned potentials"}, "ground_state": {"method": "r²SCAN+rVV10", "program": "our DFT code", "energy_above_hull_meV_per_atom": 39, "magnetic_order": "none"}, "notes_on_the_results": {"notes": ["The remaining notes are on the crystal's structure and ground state.", "The ground state's Fermi level lies about 0.7 eV above a gap of about 0.7 eV, with 2 electrons between them for every 32 atoms."]}, "run_times": {"this_property": ["Our DFT code, r²SCAN+rVV10 single point with Bader charges (32 atoms, 160 k-points): 58 s on 16 vCPUs (AMD EPYC)."]}}